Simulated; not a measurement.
{"material": "P6₃/mmc Sm(0001) on I4/mmm Ca₂ZnN₂(110)", "family": "metals on semiconductors and insulators", "design": {"substrate": "Ca2ZnN2", "film": "Sm", "fit": 1}, "method": "One abrupt interface between two stoichiometric slabs in vacuum, at 0 K, with the film strained to the substrate. Indices are on the axes of each space group's standard setting. Each crystal was relaxed beforehand in r²SCAN+rVV10 in VASP. The learned potential PET-MAD ranked its faces and endings, and with D3 chose the arrangement, and but for magnetic metals and some other magnets set the film's thinning and inner displacements and each slab's far face, which DFT holds as they are. r²SCAN+rVV10 in our DFT code (PAW, 480 eV, dipole correction) relaxed up to 6 Å on each side of the interface, and the same atoms of each slab alone, for up to three pairs of endings. The values are those of the pair with the highest work of separation less the cost of its two cuts, which is the potential's less what the bare slabs gain in DFT. Band edges are those of the unstrained bulk crystals in HSE06, plus any spin–orbit shift from r²SCAN in VASP, lined up by the atoms' potentials in each slab's middle, and followed to the interface along any field there.", "check_against_measurements": {"summary": "The barriers were compared with published measurements on 249 pairs, whatever face was measured and with a pair's two barriers related by its measured gap, and were 0.45 eV off for electrons and 0.53 for holes (root mean square), with the largest misses on wide gaps. Their differences between two substrates under one metal beat predicting none, though for electrons only narrowly without the gaps of over 5 eV, but those between two metals on one substrate didn't: they were 0.44 eV off against 0.38, though 70% of those measured at 0.2 eV or more had the right sign. The works were compared with those of 62 pairs, mostly from liquid drops on ceramics or glass and then raised by 28% (the median by which the solid metals' calculated surface energies exceed their liquids' measured surface tensions), and were 0.76 J/m² too high on average, most of all on nitrides, SiC and diamond, and their differences were worse than predicting none (1.04 against 0.54 J/m²). The dipole is unchecked. Where two metals' barriers were calculated to differ by 0.65 eV or more, the measured difference was typically a third of that, so a ranking of metals is the calculation's, and may not hold in real contacts. The 25 electron barriers that were calculated at 0.6 eV or less, with 1.5 eV or more for holes, were 0.5 eV too low on average. About a fifth of the library was added after this comparison: most of its magnets, ordered alloys and semimetals, every crystal of over 24 atoms, and those with Pr, Nd or a noble gas. Eleven electron barriers with those metals, seven of them Cr's, were then 0.77 eV off, or 0.43 without Cr on BN, which was 2.2 eV too low. Three more were stopped unfinished.", "properties": {"electron barrier": {"bar": "missed, with an error in a change of substrate of 0.63 eV, against a bar of 0.40 and 1.31 for predicting no change", "least_change_taken_as_resolved": "0.65 eV"}, "hole barrier": {"bar": "missed, with an error in a change of substrate of 0.80 eV, against a bar of 0.40 and 1.71 for predicting no change", "least_change_taken_as_resolved": "0.8 eV"}}, "failed": {"a barrier's change between two metals on one substrate": "an error of 0.44 eV, against a bar of 0.40 and 0.38 for predicting no change", "work of separation": "an error in a change of 1.04 J/m², against a bar of 0.45 and 0.54 for predicting no change"}}, "known_limit": "Against measurements of liquid metals on crystals with a gap, this method's works of separation did worse than predicting no change. They are those of ideal, clean faces, and can be many times the measured ones, above all on diamond, SiC and nitrides. Where our DFT code holds a lanthanide's 4f shell in the core, it uses pslibrary's PAW files with an added f projector. That projector was set by agreement with VASP, so a repeat in VASP isn't wholly independent. Our DFT code often warns that a k-mesh, which is shifted off Γ, lacks the crystal's symmetry. For 107 bulk crystals with that warning, the HSE06 gaps were within 0.1 eV of VASP's. Its effect on the slabs is untested.", "warnings": ["The 4f electrons of Sm are held in the core, as for a trivalent atom, by pslibrary's PAW files with an added f projector that was set by agreement with VASP.", "Nothing tests how far the two crystals would react in time, or whether this interface could be grown. Other faces, endings or oxygen contents can give very different values."], "caution": "Some of these results are doubtful; see the notes after them.", "substrate": {"formula": "Ca2ZnN2", "space_group": "I4/mmm", "lattice_lengths_A": [3.563, 3.563, 12.53], "face": "(110)", "cells_in_the_ending": 1, "outer_planes_before_relaxing": "Ca₂ZnN₂, Ca₂ZnN₂ at 2.5 Å", "on_the_relaxed_bare_face": "each element's outermost atom lies at a depth of 0.0 Å for Zn, 0.1 Å for Ca and 0.1 Å for N", "hse06_gap_eV": 1.6, "r2scan_rvv10_gap_without_spin_orbit_coupling_eV": 0.94, "spin_orbit_coupling_included": true, "bare_ionisation_energy_eV": 4.17, "bare_electron_affinity_eV": 2.57}, "film": {"formula": "Sm", "space_group": "P6_3/mmc", "lattice_lengths_A": [3.631, 3.631, 11.685], "face": "(0001)", "cells_in_the_ending": 1, "outer_planes_before_relaxing": "Sm, Sm at 2.9 Å", "note": "The lattice lengths are the unstrained crystal's, and the bare levels the strained film's.", "bare_work_function_eV": 3.33}, "fit": "8 cells of Sm(0001) on 3 of Ca₂ZnN₂(110), with [1-540] along [3-3-1], in 94.7 Å² and 167 atoms; the film is strained by +4.1% and −0.4% in the plane and −1.1% along its normal", "values": {"electron_barrier_eV": 0.2, "hole_barrier_eV": 1.4, "work_of_separation_J_per_m2": 1.85, "shortest_distance_across_A": 2.2, "interface_dipole_eV": 0.56}, "standard_errors": {"electron_barrier_eV": 0.2, "hole_barrier_eV": 0.2, "interface_dipole_eV": 0.2}, "definitions": {"electron_barrier_eV": "The substrate's conduction edge less the Fermi level.", "hole_barrier_eV": "The Fermi level less the substrate's valence edge.", "work_of_separation_J_per_m2": "The energy to part the interface into two relaxed slabs, with the film still strained.", "shortest_distance_across_A": "The shortest distance between an atom of the substrate and one of the film.", "interface_dipole_eV": "How far joining raises the film's levels against the substrate's, from where a common vacuum level puts them.", "standard_errors": "Rough allowances for tied endings, a field in a slab, charge in r²SCAN's bands or a semimetal's gap on the k-mesh. They aren't statistical, and leave out the method's own error."}, "search": ["the learned potential PET-MAD, with D3's dispersion, relaxed 32 placings, and has a work of separation of 2.08 J/m² for this one", "Ca₂ZnN₂ ends, before relaxing and in one cell of its face, in Ca₂ZnN₂, Ca₂ZnN₂ at 2.5 Å", "Sm ends, before relaxing and in one cell of its face, in Sm, Sm at 2.9 Å", "the potential has no spin, and was given Y in place of Sm"], "other_endings": [], "bonding": "shortest distance across 2.20 Å (Sm–N, the film's atom first); contacts within 1.17 times their covalent radii and 0.7 Å of both atoms' shortest: Sm–N 10.6 per nm² at 2.20–2.44 Å, Sm–Zn 1.1 per nm² at 2.95 Å", "structure": {"cell_A": [[-7.559, -6.265, 0.0], [7.559, -6.265, 0.0], [0.0, 0.0, 44.8]], "symbols": "Ca Ca Zn N N Ca Ca Zn N N Ca Ca Zn N N Ca Ca Zn N N Ca Ca Zn N N Ca Ca Zn N N Ca Ca Zn N N Ca Ca Zn N N Ca Ca Zn N N Ca Ca Zn N N Ca Ca Zn N N Ca Ca Zn N N Ca Ca Zn N N Ca Ca Zn N N Ca Ca Zn N N Ca Ca Zn N N Ca Ca Zn N N Ca Ca Zn N N Ca Ca Zn N N Ca Ca Zn N N Ca Ca Zn N N Ca Ca Zn N N Ca Ca Zn N N Ca Ca Zn N N Ca Ca Zn N N Ca Ca Zn N N Ca Ca Zn N N Sm Sm Sm Sm Sm Sm Sm Sm Sm Sm Sm Sm Sm Sm Sm Sm Sm Sm Sm Sm Sm Sm Sm Sm Sm Sm Sm Sm Sm Sm Sm Sm", "substrate_atoms": 135, "positions_from_the_learned_potential_A": [[-2.52, -2.1, 6.74], [0.0, -4.16, 6.74], [-2.52, -6.27, 6.65], [-2.52, -4.44, 6.75], [-0.01, -1.83, 6.75], [-0.0, -2.04, 9.22], [-2.52, -4.23, 9.22], [0.0, -6.27, 9.19], [-0.0, -4.44, 9.19], [5.04, -8.09, 9.19], [5.04, -8.3, 11.71], [0.0, -4.23, 11.71], [-2.52, -6.26, 11.71], [-2.52, -4.44, 11.71], [-0.0, -1.83, 11.71], [0.0, -2.04, 14.23], [-2.52, -4.23, 14.23], [0.0, -6.26, 14.23], [0.0, -4.44, 14.23], [5.04, -8.09, 14.23], [5.04, -8.3, 16.75], [0.0, -4.23, 16.75], [-2.52, -6.26, 16.75], [-2.52, -4.44, 16.75], [-0.0, -1.83, 16.75], [0.0, -2.04, 19.27], [-2.52, -4.23, 19.27], [0.0, -6.26, 19.27], [0.0, -4.44, 19.27], [5.04, -8.09, 19.27], [5.04, -8.3, 21.79], [0.0, -4.23, 21.79], [-2.52, -6.26, 21.79], [-2.52, -4.44, 21.79], [-0.0, -1.83, 21.79], [0.02, -1.98, 24.15], [-2.51, -4.27, 24.18], [0.0, -6.23, 24.37], [0.03, -4.36, 24.36], [5.04, -8.16, 24.4], [4.96, -8.19, 26.76], [0.12, -4.24, 26.7], [-2.44, -6.18, 26.82], [-3.35, -5.74, 28.64], [-1.31, -2.77, 28.58], [2.52, -2.1, 6.74], [-2.52, -10.43, 6.74], [2.52, -6.27, 6.65], [2.52, -4.44, 6.75], [-2.53, -8.09, 6.75], [-2.52, -8.3, 9.22], [2.52, -4.23, 9.22], [5.04, -6.27, 9.19], [5.04, -4.44, 9.19], [-5.04, -8.09, 9.19], [-5.04, -8.3, 11.71], [5.04, -4.23, 11.71], [2.52, -6.26, 11.71], [2.52, -4.44, 11.71], [-2.52, -8.09, 11.71], [-2.52, -8.3, 14.23], [2.52, -4.23, 14.23], [5.04, -6.26, 14.23], [5.04, -4.44, 14.23], [-5.04, -8.09, 14.23], [-5.04, -8.3, 16.75], [5.04, -4.23, 16.75], [2.52, -6.26, 16.75], [2.52, -4.44, 16.75], [-2.52, -8.09, 16.75], [-2.52, -8.3, 19.27], [2.52, -4.23, 19.27], [5.04, -6.26, 19.27], [5.04, -4.44, 19.27], [-5.04, -8.09, 19.27], [-5.04, -8.3, 21.79], [5.04, -4.23, 21.79], [2.52, -6.26, 21.79], [2.52, -4.44, 21.79], [-2.52, -8.09, 21.79], [-2.52, -8.26, 24.24], [2.53, -4.25, 24.2], [5.03, -6.3, 24.35], [5.03, -4.45, 24.33], [-5.04, -8.1, 24.33], [-4.88, -8.23, 26.66], [5.01, -4.34, 26.69], [2.48, -6.32, 27.0], [2.49, -4.4, 27.15], [-2.57, -8.24, 27.04], [0.0, -8.37, 6.74], [2.52, -10.43, 6.74], [0.0, -0.0, 6.65], [-0.0, -10.71, 6.75], [2.51, -8.09, 6.75], [2.52, -8.3, 9.22], [-0.0, -10.49, 9.22], [-5.04, -6.27, 9.19], [-5.04, -4.44, 9.19], [-0.0, -8.09, 9.19], [0.0, -8.3, 11.71], [-5.04, -4.23, 11.71], [-7.56, -6.26, 11.71], [0.0, -10.7, 11.71], [2.52, -8.09, 11.71], [2.52, -8.3, 14.23], [0.0, -10.49, 14.23], [-5.04, -6.26, 14.23], [-5.04, -4.44, 14.23], [-0.0, -8.09, 14.23], [-0.0, -8.3, 16.75], [-5.04, -4.23, 16.75], [0.0, 0.0, 16.75], [0.0, -10.7, 16.75], [2.52, -8.09, 16.75], [2.52, -8.3, 19.27], [0.0, -10.49, 19.27], [-5.04, -6.26, 19.27], [-5.04, -4.44, 19.27], [-0.0, -8.09, 19.27], [-0.0, -8.3, 21.79], [-5.04, -4.23, 21.79], [0.0, 0.0, 21.79], [0.0, -10.7, 21.79], [2.52, -8.09, 21.79], [2.49, -8.29, 24.24], [-0.01, -10.52, 24.25], [-5.04, -6.25, 24.38], [-5.05, -4.39, 24.45], [-0.0, -8.09, 24.34], [-0.18, -8.24, 26.69], [2.34, -10.58, 26.87], [0.05, -0.05, 26.98], [-0.1, -10.59, 27.2], [2.44, -8.18, 27.34], [2.91, -8.96, 38.15], [-4.64, -4.83, 35.39], [-2.78, -3.78, 32.64], [-4.75, -5.12, 30.13], [1.02, -5.83, 38.15], [1.03, -7.97, 35.39], [2.87, -6.91, 32.54], [1.54, -7.97, 29.44], [-0.87, -2.69, 38.15], [-0.86, -4.83, 35.39], [0.88, -3.86, 32.43], [-1.46, -4.75, 29.47], [4.8, -5.83, 38.15], [4.8, -7.97, 35.39], [-0.72, -0.62, 32.54], [4.91, -7.7, 29.9], [2.91, -2.69, 38.15], [2.92, -4.83, 35.39], [-2.74, -10.17, 32.31], [2.7, -4.6, 29.38], [-6.54, -5.83, 38.15], [1.03, -1.7, 35.39], [-4.64, -7.17, 32.62], [0.49, -1.78, 29.49], [-0.87, -8.96, 38.15], [-0.86, -11.1, 35.39], [1.01, -10.02, 32.54], [-0.57, -10.91, 29.34], [-2.76, -5.83, 38.15], [-2.75, -7.97, 35.39], [-0.9, -6.98, 32.38], [-2.78, -7.87, 29.18]], "relaxed_positions_A": [[-2.52, -2.1, 6.74], [0.0, -4.16, 6.74], [-2.52, -6.27, 6.65], [-2.52, -4.44, 6.75], [-0.01, -1.83, 6.75], [-0.0, -2.04, 9.22], [-2.52, -4.23, 9.22], [0.0, -6.27, 9.19], [-0.0, -4.44, 9.19], [5.04, -8.09, 9.19], [5.04, -8.3, 11.71], [0.0, -4.23, 11.71], [-2.52, -6.26, 11.71], [-2.52, -4.44, 11.71], [0.0, -1.83, 11.71], [0.0, -2.04, 14.23], [-2.52, -4.23, 14.23], [0.0, -6.26, 14.23], [0.0, -4.44, 14.23], [5.04, -8.09, 14.23], [5.04, -8.3, 16.75], [0.0, -4.23, 16.75], [-2.52, -6.26, 16.75], [-2.52, -4.44, 16.75], [0.0, -1.83, 16.75], [0.0, -2.04, 19.27], [-2.52, -4.23, 19.27], [0.0, -6.26, 19.27], [0.0, -4.44, 19.27], [5.04, -8.09, 19.27], [5.04, -8.3, 21.79], [0.0, -4.23, 21.79], [-2.52, -6.26, 21.79], [-2.52, -4.44, 21.79], [0.0, -1.83, 21.79], [-0.0, -1.98, 24.18], [-2.51, -4.28, 24.2], [0.04, -6.24, 24.39], [0.01, -4.35, 24.32], [5.06, -8.18, 24.36], [4.89, -8.19, 26.76], [0.11, -4.27, 26.69], [-2.48, -6.2, 26.77], [-3.54, -5.74, 28.51], [-1.3, -2.81, 28.5], [2.52, -2.1, 6.74], [-2.52, -10.43, 6.74], [2.52, -6.27, 6.65], [2.52, -4.44, 6.75], [-2.53, -8.09, 6.75], [-2.52, -8.3, 9.22], [2.52, -4.23, 9.22], [5.04, -6.27, 9.19], [5.04, -4.44, 9.19], [-5.04, -8.09, 9.19], [-5.04, -8.3, 11.71], [5.04, -4.23, 11.71], [2.52, -6.26, 11.71], [2.52, -4.44, 11.71], [-2.52, -8.09, 11.71], [-2.52, -8.3, 14.23], [2.52, -4.23, 14.23], [5.04, -6.26, 14.23], [5.04, -4.44, 14.23], [-5.04, -8.09, 14.23], [-5.04, -8.3, 16.75], [5.04, -4.23, 16.75], [2.52, -6.26, 16.75], [2.52, -4.44, 16.75], [-2.52, -8.09, 16.75], [-2.52, -8.3, 19.27], [2.52, -4.23, 19.27], [5.04, -6.26, 19.27], [5.04, -4.44, 19.27], [-5.04, -8.09, 19.27], [-5.04, -8.3, 21.79], [5.04, -4.23, 21.79], [2.52, -6.26, 21.79], [2.52, -4.44, 21.79], [-2.52, -8.09, 21.79], [-2.5, -8.26, 24.27], [2.52, -4.27, 24.25], [4.95, -6.3, 24.4], [5.05, -4.44, 24.27], [-5.03, -8.09, 24.29], [-4.89, -8.19, 26.64], [4.97, -4.32, 26.64], [2.49, -6.3, 26.72], [2.45, -4.29, 27.11], [-2.55, -8.26, 26.96], [0.0, -8.37, 6.74], [2.52, -10.43, 6.74], [0.0, -0.0, 6.65], [-0.0, -10.71, 6.75], [2.51, -8.09, 6.75], [2.52, -8.3, 9.22], [-0.0, -10.49, 9.22], [-5.04, -6.27, 9.19], [-5.04, -4.44, 9.19], [-0.0, -8.09, 9.19], [0.0, -8.3, 11.71], [-5.04, -4.23, 11.71], [-7.56, -6.26, 11.71], [0.0, -10.7, 11.71], [2.52, -8.09, 11.71], [2.52, -8.3, 14.23], [0.0, -10.49, 14.23], [-5.04, -6.26, 14.23], [-5.04, -4.44, 14.23], [0.0, -8.09, 14.23], [0.0, -8.3, 16.75], [-5.04, -4.23, 16.75], [0.0, 0.0, 16.75], [0.0, -10.7, 16.75], [2.52, -8.09, 16.75], [2.52, -8.3, 19.27], [0.0, -10.49, 19.27], [-5.04, -6.26, 19.27], [-5.04, -4.44, 19.27], [0.0, -8.09, 19.27], [0.0, -8.3, 21.79], [-5.04, -4.23, 21.79], [0.0, 0.0, 21.79], [0.0, -10.7, 21.79], [2.52, -8.09, 21.79], [2.49, -8.28, 24.27], [-0.03, -10.53, 24.29], [-5.03, -6.24, 24.38], [-5.06, -4.39, 24.4], [-0.01, -8.1, 24.29], [-0.15, -8.25, 26.67], [2.35, -10.6, 26.89], [-0.01, -0.04, 26.91], [-0.11, -10.59, 27.1], [2.45, -8.21, 27.36], [2.86, -8.86, 38.21], [-4.69, -4.74, 35.45], [-2.8, -3.75, 32.68], [-4.84, -5.08, 30.17], [0.97, -5.73, 38.21], [0.98, -7.87, 35.45], [2.88, -6.84, 32.58], [1.51, -7.89, 29.41], [-0.92, -2.6, 38.21], [-0.91, -4.74, 35.45], [0.86, -3.78, 32.49], [-1.52, -4.77, 29.48], [4.75, -5.73, 38.21], [4.76, -7.87, 35.45], [-0.77, -0.54, 32.6], [4.88, -7.65, 29.9], [2.86, -2.6, 38.21], [2.87, -4.74, 35.45], [-2.79, -10.1, 32.37], [2.66, -4.62, 29.33], [-6.59, -5.73, 38.21], [0.98, -1.6, 35.45], [-4.69, -7.08, 32.69], [0.51, -1.78, 29.44], [-0.92, -8.86, 38.21], [-0.91, -11.0, 35.45], [0.94, -9.94, 32.61], [-0.64, -10.85, 29.29], [-2.81, -5.73, 38.21], [-2.8, -7.87, 35.45], [-0.96, -6.91, 32.49], [-2.82, -7.88, 29.17]], "largest_force_eV_per_A": 0.065}, "notes_on_the_results": {"warnings": ["The Fermi level has reached r²SCAN's own conduction band, whose carriers hold it back, so the barriers are less sure. The edges are read just behind the relaxed atoms.", "The joined cell has rearranged, moving an atom of N in Ca₂ZnN₂ by 2.4 Å, and another search could end elsewhere.", "The crystals have begun to react or mix, and the values include that. These atoms have lost at least half of their shortest bonds to their own crystal, and are bonded to the other: 1 N of Ca₂ZnN₂ (from Zn to Sm) and 1 Zn of Ca₂ZnN₂ (from N to Sm)."]}, "run_times": ["structure search with the learned potential PET-MAD and D3 (167 atoms): 339 s on 16 vCPUs (AMD EPYC).", "r²SCAN+rVV10 potentials and edges of a bulk crystal in our DFT code (5 atoms): 7 s on 16 vCPUs (Intel Xeon).", "HSE06 band edges of a bulk crystal in our DFT code (5 atoms): 6 s on 16 vCPUs (AMD EPYC).", "r²SCAN+rVV10 relaxation of a slab in our DFT code, 2 runs (135 to 167 atoms): 83 to 1,982 s each on 16 vCPUs (AMD EPYC, Intel Xeon).", "r²SCAN+rVV10 single point of a slab in our DFT code (167 atoms): 249 s on 60 vCPUs (Intel Xeon).", "r²SCAN+rVV10 single point of a slab in our DFT code (135 atoms): 219 s on 16 vCPUs (AMD EPYC).", "r²SCAN+rVV10 relaxation of a slab in our DFT code (32 atoms): 100 s on 16 vCPUs (AMD EPYC).", "r²SCAN+rVV10 single point of a slab in our DFT code (32 atoms): 254 s on 16 vCPUs (Intel Xeon)."]}